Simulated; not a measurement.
{"series": "Paramagnetic Sb on a site of N, at the charge +2, with S = 1", "what_changes": "the host or the site, and with them perhaps the atom that holds the spin", "about": "These values are gathered from the members' own records, and the series may have further members that aren't given here. A pair of members is compared in the methods that have both. The methods disagree on it if two put it in opposite orders, each by more than any stated margin, and it's otherwise too close to tell if one is within that margin. Signs are counted likewise. A percentage is null where the mean size is within the margin. Agreement between methods doesn't show that they're right.", "quantities": [{"quantity": "the isotropic hyperfine coupling of ¹²¹Sb, in MHz", "methods_and_checks": ["These are calculated by DFT in VASP, in HSE06, a dielectric-dependent PBE0, r²SCAN and PBEsol, all at HSE06's static structure, with no spin–orbit coupling. Even in the hybrids, a small isotropic part can be off by tens of per cent or more for that reason, as each record's tests on radicals show. Each cell has one k-point. For the same spin density a coupling goes as 1/S. Against measured couplings, HSE06's median error in size was 7% for nuclei other than transition-metal guests' own, which passed our check, and 39% for those, which missed it: d³ and d⁵ ions were too small, and the d⁷ and d⁸ ions of Co, Ni and Cu too large."], "members": [{"member": "Sb_N(+2) in wurtzite AlN", "HSE06": 62.8, "DD-PBE0": 54.6, "r²SCAN": -91.6}, {"member": "Sb_N(+2) in wurtzite GaN", "note": "another state is close", "HSE06": -94.5, "DD-PBE0": -87.4, "r²SCAN": -184.0}]}, {"quantity": "the net spin in the space that is nearer to the guest than to any other atom, in electrons", "methods_and_checks": ["These are calculated by DFT in VASP, in HSE06, a dielectric-dependent PBE0, r²SCAN and PBEsol, all at HSE06's static structure, with no spin–orbit coupling. Even in the hybrids, a small isotropic part can be off by tens of per cent or more for that reason, as each record's tests on radicals show. Each cell has one k-point. For the same spin density a coupling goes as 1/S. Against measured couplings, HSE06's median error in size was 7% for nuclei other than transition-metal guests' own, which passed our check, and 39% for those, which missed it: d³ and d⁵ ions were too small, and the d⁷ and d⁸ ions of Co, Ni and Cu too large."], "members": [{"member": "Sb_N(+2) in wurtzite AlN", "HSE06": 0.879, "DD-PBE0": 0.874, "r²SCAN": 0.851, "PBEsol": 0.79}, {"member": "Sb_N(+2) in wurtzite GaN", "note": "another state is close", "HSE06": 0.827, "DD-PBE0": 0.801, "r²SCAN": 0.774, "PBEsol": 0.698}], "agreement": {"margin": 0.02, "all methods": {"on_each_member's_sign": {"agree": 2, "disagree": 0}, "on_each_pair's_order": {"agree": 1, "disagree": 0}}, "DD-PBE0 against HSE06": {"on_each_member's_sign": {"agree": 2, "disagree": 0}, "on_each_pair's_order": {"agree": 1, "disagree": 0}, "mean_difference": -0.0155, "mean_absolute_difference_as_percent_of_the_mean_size": 1.8, "mean_absolute_difference_in_changes_between_members_as_percent_of_their_mean_size": 40.4}, "r²SCAN against HSE06": {"on_each_member's_sign": {"agree": 2, "disagree": 0}, "on_each_pair's_order": {"agree": 1, "disagree": 0}, "mean_difference": -0.0405, "mean_absolute_difference_as_percent_of_the_mean_size": 4.7, "mean_absolute_difference_in_changes_between_members_as_percent_of_their_mean_size": 48.1}, "PBEsol against HSE06": {"on_each_member's_sign": {"agree": 2, "disagree": 0}, "on_each_pair's_order": {"agree": 1, "disagree": 0}, "mean_difference": -0.109, "mean_absolute_difference_as_percent_of_the_mean_size": 12.8, "mean_absolute_difference_in_changes_between_members_as_percent_of_their_mean_size": 76.9}}}]}